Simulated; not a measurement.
{"series": "Local modes of N_Si–O_i in silicon, by charge", "what_changes": "the charge", "about": "These values are gathered from the members' own records, and the series may have further members that aren't given here. A pair of members is compared in the methods that have both. The methods disagree on it if two put it in opposite orders, each by more than any stated margin, and it's otherwise too close to tell if one is within that margin. Signs are counted likewise. A percentage is null where the mean size is within the margin. Agreement between methods doesn't show that they're right.", "quantities": [{"quantity": "the harmonic wavenumber of the highest local vibrational mode of the defect's light atoms and their neighbours, in cm⁻¹", "methods_and_checks": ["Plane-wave PAW DFT in VASP, by finite displacements, in cells of 64 to 224 sites. Each method relaxes the defect itself, on one fixed lattice. A mode counts as local only outside the host's phonon bands, so a defect with none may still vibrate faster than one whose mode lies in a gap between them. Another method's value is for the mode that is highest in r²SCAN, though it may not be that method's own highest. It's r²SCAN's value times their ratio, which may be from a smaller cell or fewer k-points. A small v is a vacancy. For modes of heavier atoms, r²SCAN passed a check against 45 measured lines in semiconductors, with none in an oxide. It found no mode for one. Its harmonic values of the rest were 2.0% off on average and 9% at worst, and its changes between defects in one host were 8% off, with the right sign in 269 of the 270 that were over 3%. HSE06 was about 2% off, and PBEsol and RPBE 3 to 4% too low."], "members": [{"member": "-1", "note": "In r²SCAN it lies 108% above the host's phonon bands. The light atom with the largest share is O (80%), which is nearest to Si at 1.62 Å and Si at 1.64 Å.", "r²SCAN": 1080.0, "HSE06": 1093.0, "PBEsol": 1036.0, "RPBE": 1034.0}, {"member": "0", "note": "In r²SCAN it lies 108% above the host's phonon bands. The light atom with the largest share is O (80%), which is nearest to Si at 1.62 Å and Si at 1.64 Å.", "r²SCAN": 1078.0, "HSE06": 1090.0, "PBEsol": 1036.0, "RPBE": 1033.0}, {"member": "+1", "note": "In r²SCAN it lies 110% above the host's phonon bands. The light atom with the largest share is O (80%), which is nearest to Si at 1.61 Å and Si at 1.65 Å.", "r²SCAN": 1093.0, "HSE06": 1101.0, "PBEsol": 1046.0, "RPBE": 1047.0}], "agreement": {"margin": 10.0, "all methods": {"on_each_member's_sign": {"agree": 3, "disagree": 0}, "on_each_pair's_order": {"agree": 0, "disagree": 0, "too_close_to_tell": 3}}, "HSE06 against r²SCAN": {"on_each_member's_sign": {"agree": 3, "disagree": 0}, "on_each_pair's_order": {"agree": 1, "disagree": 0, "too_close_to_tell": 2}, "mean_difference": 11.0, "mean_absolute_difference_as_percent_of_the_mean_size": 1.0, "mean_absolute_difference_in_changes_between_members_as_percent_of_their_mean_size": null}, "PBEsol against r²SCAN": {"on_each_member's_sign": {"agree": 3, "disagree": 0}, "on_each_pair's_order": {"agree": 0, "disagree": 0, "too_close_to_tell": 3}, "mean_difference": -44.3, "mean_absolute_difference_as_percent_of_the_mean_size": 4.1, "mean_absolute_difference_in_changes_between_members_as_percent_of_their_mean_size": null}, "RPBE against r²SCAN": {"on_each_member's_sign": {"agree": 3, "disagree": 0}, "on_each_pair's_order": {"agree": 2, "disagree": 0, "too_close_to_tell": 1}, "mean_difference": -45.7, "mean_absolute_difference_as_percent_of_the_mean_size": 4.2, "mean_absolute_difference_in_changes_between_members_as_percent_of_their_mean_size": null}}}]}